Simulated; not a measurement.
{"formula": "Mg5Si3", "space_group": "I4/mcm", "property": "orbital make-up of the electronic states", "method": {"name": "r²SCAN, with Löwdin's projections of the states", "program": "our DFT code", "known_error": "In our tests on 61 crystals, our DFT code and VASP agreed within 0.05 eV on a centre and 1 point on a share nine times in ten, but another choice of orbitals often changes a share by 10 to 60% of itself, and typically moves a centre by 0.1 eV, or by 0.3 for an early metal's d and 0.7 for a metal's p."}, "notes": ["Our DFT code projects the states on free atoms' orbitals, made orthogonal by Löwdin's method, and our own script averages over energy, so counts and shares are approximate.", "A shell's centre is the mean energy of the middle 80% of its filled states, over all its element's atoms, and its marks are the means around their 10% and 90% points. Its count includes its share of the bonds, so a formally empty shell has one too.", "Energies are from the Fermi level, and states are counted down to −17 eV. A shell may have gaps between its marks, so its centre is a mean and needn't be a level. Weight in a distant band can pull a mark far out, and the centre too.", "Densities of states are of both spins, and are converged to about 5%, except beside narrow peaks and in dips. Those at the Fermi level are averaged over about 0.1 eV, so beside a steep edge they take in its tail."], "caution": "Some of these results are doubtful; see the notes after them.", "values": {"filled_shells": {"Si 3p": {"electrons_per_atom": 4.1, "centre_eV": -2.9, "lower_mark_eV": -5.8, "upper_mark_eV": -0.7}}, "states_at_the_fermi_level_per_eV_per_atom": 0.3, "mean_states_per_eV_per_atom_in_ranges_from_the_fermi_level": {"−1.5 to 0 eV": 0.33, "−0.3 to 0 eV": 0.34, "0 to 0.3 eV": 0.26, "0 to 1.5 eV": 0.28}, "shares_at_the_fermi_level_percent": {"Si 3p": 60, "the rest": 40}, "states_at_the_fermi_level_per_eV_per_atom_of_its_element": {"Si 3p": 0.48}}, "structure": {"cell": {"a": 6.74, "c": 13.609}, "sites": [["Mg", "4c", 0, 0, 0], ["Mg", "16l", 0.1777, 0.6777, 0.1465], ["Si", "4a", 0, 0, 0.25], ["Si", "8h", 0.3772, 0.8772, 0]], "relaxed_in": "r²SCAN", "starting_structure": "a guess, made by putting other elements into another crystal's structure, and relaxing or resizing it with learned potentials"}, "ground_state": {"method": "r²SCAN", "program": "our DFT code", "energy_above_hull_meV_per_atom": 132, "magnetic_order": "none"}, "notes_on_the_results": {"notes": ["Within 1.5 eV of the Fermi level the density of states, per eV and atom and averaged over about 0.1 eV, is highest (0.44) at −1.30 eV. Within 1.5 eV of the Fermi level it is lowest (0.095) at +0.95 eV.", "The rest of the states lies in shells that aren't named, such as most elements' outer s, or in no orbital, as between the atoms. At the Fermi level it is so large that the named shells are a poor description. Most metals' empty p shells aren't projected on, so their neighbours' counts and shares take in part of that weight."]}, "run_times": {"this_property": ["Our DFT code, r²SCAN single point with density of states (16 atoms, 6×6×6 k-mesh, 11×11×11 k-mesh for the density of states): 20 s on 16 vCPUs (AMD EPYC)."]}}